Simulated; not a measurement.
{"film": "amorphous In–W–Zn oxide (In:W:Zn = 3:1:2)", "defect": "one H in an oxygen vacancy", "series": "Single H atoms in oxygen vacancies in amorphous In–W–Zn oxide (In:W:Zn = 3:1:2), from site to site", "method": "Plane-wave PAW DFT in our DFT code, at the one k-point (¼, ¼, ¼) and at the film's own fixed lattice. r²SCAN found the structures, with the middle of a smooth cutoff at 330 eV in the searches and then at 540 eV. HSE06, DD-PBE0 and HISS are single points at those structures, at 510 eV. DD-PBE0 has 1/ε∞ = 0.254 of exact exchange, by the film's calculated ε∞, and HISS is a double range-separated hybrid. An even number of electrons was relaxed without spin, and then tested for a lower magnetic state in r²SCAN, but in the hybrids' single points only at saddles with a narrow gap, and where W has about a fifth or more of r²SCAN's highest filled level. \"HSE06, relaxed\" is no single point, but has each structure converged again in HSE06. At each charge DFT relaxed starting structures about the site, and for a full shell that stayed there a learned potential proposed more. The lowest form at the site was taken, which needn't be the lowest in the cell. Where hops were searched, it then settled, step by step, into any lower minimum that it reaches with its electrons kept, either over less than 0.2 eV or, if that minimum is no hop away, by a way no higher than its lowest hop. Values are for the settled form unless they say otherwise. No search was made for single electrons on one or two W ions, which r²SCAN may not hold. Only forms with the H on metal were searched, and a hydroxyl beside trapped electrons may lie lower, as one did by 1.1 eV in r²SCAN in a cell of amorphous SnO₂. Further electrons count as the defect's if a metal within 4.2 Å of the H has a good share of them, so their trap may be a new bond beside it. Some starts at −1 moved metals, an O or the H by 1 to 3 Å to make room for one, and how fast such a form arises is unknown. The learned potential followed up only the first round of those starts, and only where that gave a new or lower form. A hop moves an O or H by over 1.5 Å to another site, or changes what an H is bonded to. It keeps any trapped electrons at every minimum and saddle on its way, and in r²SCAN has a barrier back of at least 0.15 eV. Its barrier is r²SCAN's highest saddle over the start, with no zero-point energy or correction for images. Where it has several, those within 0.1 eV of that one were tested too, and some lower ones, as where its prefactor is large. Its rate adds the waiting time over any of them that lengthens the wait by a quarter or more in some method. An untested one may still be the slowest. A rate is along that one way, and counts no time in any minimum but the start. A hop's end may fall further. A single hop may be undone, so these aren't the activation energies of diffusion. Climbing-image nudged elastic bands (NEBs) ran towards the likeliest neighbouring minima. A saddle was sought at each hump, and any that converged was relaxed down both sides, until saddles, or NEBs with no hump, joined the two ends, or a few rounds had run. The lowest hops found are given, with each sort of end in turn. Rates are from harmonic transition-state theory with quantum modes and no thermal expansion, times Skodje and Truhlar's tunnelling factor for a parabolic barrier. A prefactor is one saddle's rate divided by exp(−barrier/kT), so it includes the zero-point energy, which the barrier leaves out. Every method's rate has r²SCAN's prefactor, in which any other mode within 15 cm⁻¹ of zero counts as 15. The modes are the whole cell's, at the lower cutoff. Structures and charges are r²SCAN's. A metal counts as bonded to O and to H within 2.65 and 2.45 Å for In, 2.55 and 2.25 Å for W and 2.5 and 2.25 Å for Zn. A bond to O is broken or made if it passes that by 0.15 Å on both sides. Coordinates are in Å from the O, the vacant site, the H or the middle of two H.", "film's_making": "The film is modelled by 6 cubic and periodic cells of 155 atoms, with no surface and no hydrogen of their own. They're fully oxidised (In at +3, W at +6, Zn at +2), so no cation dopes them, and they have no carriers. A learned potential cooled each from a melt, at 30 K/ps from 1,900 to 700 K, at no pressure. Its cations began mixed at random, and cells so small can't show whether they would separate. r²SCAN relaxed the cells to zero pressure, though a cube keeps a shear stress, mostly of 1 to 2 GPa, and aged them: it put a vacancy (neutral, and +2) or a proton at each O, or a hydride beside each metal atom, relaxed, undid that and relaxed again, and kept forms that were over 0.04 eV lower with no O–O or metal–metal bond. A wider search can still find lower ones. A sputtered or ALD film isn't made so, and its structure may differ.", "known_errors": "A random sample of defects was repeated, across some tens of amorphous oxides of In or Sn with various other cations. At the same structures, 55 r²SCAN barriers differed in VASP by 0.04 eV (root mean square; 5% of their mean). Against the RPA at the same structures, 227 barriers differed by 14% of their mean in r²SCAN, 8% in HSE06, 7% in DD-PBE0 and 18% in HISS (root mean squares). On average r²SCAN's were 7% lower, and HISS's 7% higher. The following tests are of the same methods in amorphous In–Ga–Zn oxides, and not in this film. At 34 sites r²SCAN's search was repeated with twice the effort and another seed. Of their 50 lowest barriers, 37 stayed within 0.05 eV. The rest moved by a median of 24%, and three several-fold, mostly as the defect began in another form. At the full cutoff and with opposite finite differences, 12 hops' r²SCAN prefactors moved by 0.08 of a decade (root mean square; 20%), but the harmonic approximation itself wasn't tested. Converged again in cells eight times as large, in r²SCAN at the lower cutoff, 61 barriers moved by 0.10 eV (root mean square; 12% of their mean), and most where the defect rearranges the film widely. Nine more had saddles whose filled level lay over r²SCAN's conduction edge or within 0.3 eV of it, and at least four of those ionised. Even with their electrons kept at the defect, the nine fell by 25% on average (17% in HSE06 at those structures), and two by over 75%.", "lab_check": "Nothing that this method gives for defects in this film has been checked against measurements. Against six measured amorphous oxides with Sn or Mg, HSE06's gaps were on average 31% too narrow, and HISS's and DD-PBE0's 12 and 15% off (root mean squares). What follows is of the same method in oxides of In, Ga and Zn alone. We found no measured barrier or rate that is known to be this defect's, so these values are unchecked. Models of films' anneals and transistors' drift that were built on like calculations have missed their tests against measurements.", "cell": {"atoms": "In30 W10 Zn20 O95", "side_Å": 12.83, "film's_density_g/cm³": 6.67}, "site": "cell 1, site 86 (In3), an O that was chosen at random, apart from its cell's others", "charges": [{"charge": "+1", "start": {"vacant_O_site_in_the_perfect_film": {"its_metals_(and_how_many_O_each_has)": "In at 2.05 Å (5 O), In at 2.06 Å (6 O), In at 2.10 Å (6 O)", "Bader_charge_e": -1.27, "electron's_potential_energy_over_the_mean_at_O_eV": 0.66}, "hydrogen_is": "H on metal", "hydrogen": [{"nearest_O_Å": 2.592, "its_metals": "In at 1.88 Å (4 O), In at 1.96 Å (5 O)", "Bader_charge_e": -0.46}]}, "search": "36 relaxations at neighbouring places, 21 NEBs and 31 saddles", "hops": [{"hop": "from H on metal to a hydroxyl", "saddles_on_the_way": 1, "H_moves_Å": [2.88], "film's_change": {"furthest_move": "In by 0.74 Å", "move_over_0.5_Å": "1 In", "bonds_broken": "2 In–O", "bonds_made": "1 In–O"}, "saddle": {"its_unstable_mode_moves_most": "H", "hydrogen": [{"nearest_O_Å": 1.533, "its_metals": "In at 2.01 Å (4 O), In at 2.19 Å (4 O)", "Bader_charge_e": -0.12}], "atoms_within_3.5_Å_of_the_moving_H_xyz": "H 0.00 0.00 0.00; O -0.25 0.34 -1.47; In -0.72 1.24 1.42; In 0.95 -1.41 1.37; O 0.83 -2.15 -0.66; In 1.17 1.91 -1.14; Zn 1.05 -0.95 -2.32; O -0.18 2.88 0.07; O -2.64 1.13 0.59; In -2.61 0.59 -1.45; O 2.66 0.44 -1.56; O 1.12 2.04 2.31; Zn -0.82 -2.81 -1.61; O -2.52 -1.55 -1.73; O -1.71 0.04 2.98", "imaginary_wavenumber_cm⁻¹": 1209}, "end": {"hydrogen_is": "a hydroxyl", "hydrogen": [{"nearest_O_Å": 0.989, "next_O_Å": 1.8, "between_those_O_Å": 2.75, "nearest_O's_metals": "Zn at 2.02 Å (4 O), W at 2.27 Å (6 O), In at 2.28 Å (5 O)", "Bader_charge_e": 0.61}], "trapped_electrons": {"of_the_highest_filled_level": "In with 4 O has 20% (and gains 0.75 e), In with 4 O has 11% (and gains 0.40 e)", "closest_of_those_metals": "In–In at 2.82 Å, against 3.59 in the perfect film"}}, "end_over_the_start_eV": {"r²SCAN": -0.47, "HSE06": -0.64, "DD-PBE0": -0.64, "HISS": -0.68, "HSE06, relaxed": -0.63}, "barrier_eV": {"r²SCAN": 1.23, "HSE06": 1.25, "DD-PBE0": 1.27, "HISS": 1.48, "HSE06, relaxed": 1.26}, "barrier's_range_across_methods": {"eV": 0.26, "percent_of_their_mean": 20}, "zero-point_change_eV": -0.06, "rates": {"100 °C": {"prefactor_THz": 340.0, "log10_of_the_rate_per_second": {"r²SCAN": -2.0, "HSE06": -2.4, "DD-PBE0": -2.6, "HISS": -5.5, "HSE06, relaxed": -2.5}, "range_in_decades": 3.5, "H's_rate_over_D's": 3.2}, "250 °C": {"prefactor_THz": 140.0, "log10_of_the_rate_per_second": {"r²SCAN": 2.3, "HSE06": 2.1, "DD-PBE0": 1.9, "HISS": -0.1, "HSE06, relaxed": 2.0}, "range_in_decades": 2.5, "H's_rate_over_D's": 2.0}, "400 °C": {"prefactor_THz": 100.0, "log10_of_the_rate_per_second": {"r²SCAN": 4.8, "HSE06": 4.6, "DD-PBE0": 4.5, "HISS": 2.9, "HSE06, relaxed": 4.6}, "range_in_decades": 1.9, "H's_rate_over_D's": 1.7}}}, {"hop": "from H on metal to a hydroxyl", "saddles_on_the_way": 1, "H_moves_Å": [2.83], "film's_change": {"furthest_move": "In by 0.74 Å", "move_over_0.5_Å": "1 In", "bonds_broken": "1 In–O"}, "saddle": {"its_unstable_mode_moves_most": "H", "hydrogen": [{"nearest_O_Å": 1.584, "its_metals": "In at 1.91 Å (4 O), In at 1.92 Å (4 O)", "Bader_charge_e": -0.12}], "atoms_within_3.5_Å_of_the_moving_H_xyz": "H 0.00 0.00 0.00; O 0.80 -0.76 1.13; In 0.31 -1.67 -0.87; In -1.36 1.12 -0.78; O 0.41 2.17 0.21; O -2.50 0.00 0.82; O -0.89 -2.93 0.28; Zn 2.32 -0.03 2.09; In -0.38 -1.96 2.45; O 2.38 -1.98 -1.26; O -1.09 -0.04 3.18", "imaginary_wavenumber_cm⁻¹": 1045}, "end": {"hydrogen_is": "a hydroxyl", "hydrogen": [{"nearest_O_Å": 0.972, "next_O_Å": 2.04, "between_those_O_Å": 2.87, "nearest_O's_metals": "Zn at 1.97 Å (4 O), In at 2.23 Å (6 O), In at 2.49 Å (4 O)", "Bader_charge_e": 0.59}], "trapped_electrons": {"of_the_highest_filled_level": "In with 4 O has 16% (and gains 0.65 e), In with 4 O has 13% (and gains 0.54 e)", "closest_of_those_metals": "In–In at 2.78 Å, against 3.59 in the perfect film"}}, "end_over_the_start_eV": {"r²SCAN": -0.99, "HSE06": -1.16, "DD-PBE0": -1.16, "HISS": -1.14, "HSE06, relaxed": -1.16}, "barrier_eV": {"r²SCAN": 1.3, "HSE06": 1.28, "DD-PBE0": 1.29, "HISS": 1.44, "HSE06, relaxed": 1.29}, "barrier's_range_across_methods": {"eV": 0.16, "percent_of_their_mean": 12}, "zero-point_change_eV": -0.04, "rates": {"100 °C": {"prefactor_THz": 83.0, "log10_of_the_rate_per_second": {"r²SCAN": -3.6, "HSE06": -3.4, "DD-PBE0": -3.5, "HISS": -5.5, "HSE06, relaxed": -3.5}, "range_in_decades": 2.1, "H's_rate_over_D's": 2.4}, "250 °C": {"prefactor_THz": 48.0, "log10_of_the_rate_per_second": {"r²SCAN": 1.2, "HSE06": 1.4, "DD-PBE0": 1.2, "HISS": -0.2, "HSE06, relaxed": 1.3}, "range_in_decades": 1.5, "H's_rate_over_D's": 1.8}, "400 °C": {"prefactor_THz": 39.0, "log10_of_the_rate_per_second": {"r²SCAN": 3.9, "HSE06": 4.0, "DD-PBE0": 3.9, "HISS": 2.8, "HSE06, relaxed": 3.9}, "range_in_decades": 1.2, "H's_rate_over_D's": 1.6}}}, {"hop": "from H on metal to a hydroxyl", "saddles_on_the_way": 1, "H_moves_Å": [2.94], "film's_change": {"furthest_move": "Zn by 1.75 Å", "move_over_0.5_Å": "1 Zn, 1 O and 1 In", "bonds_broken": "1 In–O and 2 Zn–O", "bonds_made": "1 In–O and 1 Zn–O"}, "saddle": {"its_unstable_mode_moves_most": "H", "hydrogen": [{"nearest_O_Å": 1.475, "its_metals": "In at 1.97 Å (4 O), In at 2.16 Å (4 O)", "Bader_charge_e": -0.03}], "atoms_within_3.5_Å_of_the_moving_H_xyz": "H 0.00 0.00 0.00; O 0.45 -1.21 -0.72; In 0.91 -0.87 1.52; In -0.83 1.63 1.14; O -0.55 1.22 -2.16; Zn 0.79 -0.19 -2.50; Zn -1.10 -2.09 -1.74; In 0.87 2.66 -1.32; O 2.37 1.17 -1.65; O 2.84 -1.33 0.82; O -0.41 -2.23 2.42; O -2.79 1.73 0.43; O -2.77 -0.80 -1.84; Zn 1.58 -2.93 -0.89", "imaginary_wavenumber_cm⁻¹": 1342}, "end": {"hydrogen_is": "a hydroxyl", "hydrogen": [{"nearest_O_Å": 0.972, "next_O_Å": 2.58, "between_those_O_Å": 3.4, "nearest_O's_metals": "Zn at 2.00 Å (4 O), Zn at 2.08 Å (4 O), In at 2.38 Å (4 O)", "Bader_charge_e": 0.58}], "trapped_electrons": {"of_the_highest_filled_level": "In with 4 O has 18% (and gains 0.67 e), In with 4 O has 15% (and gains 0.50 e)", "closest_of_those_metals": "In–In at 2.77 Å, against 3.59 in the perfect film"}}, "end_over_the_start_eV": {"r²SCAN": -0.26, "HSE06": -0.41, "DD-PBE0": -0.39, "HISS": -0.25, "HSE06, relaxed": -0.42}, "barrier_eV": {"r²SCAN": 1.32, "HSE06": 1.27, "DD-PBE0": 1.28, "HISS": 1.42, "HSE06, relaxed": 1.28}, "barrier's_range_across_methods": {"eV": 0.15, "percent_of_their_mean": 12}, "zero-point_change_eV": -0.06, "rates": {"100 °C": {"prefactor_THz": 310.0, "log10_of_the_rate_per_second": {"r²SCAN": -3.3, "HSE06": -2.7, "DD-PBE0": -2.9, "HISS": -4.7, "HSE06, relaxed": -2.9}, "range_in_decades": 2.0, "H's_rate_over_D's": 4.4}, "250 °C": {"prefactor_THz": 94.0, "log10_of_the_rate_per_second": {"r²SCAN": 1.3, "HSE06": 1.7, "DD-PBE0": 1.6, "HISS": 0.3, "HSE06, relaxed": 1.6}, "range_in_decades": 1.5, "H's_rate_over_D's": 2.2}, "400 °C": {"prefactor_THz": 63.0, "log10_of_the_rate_per_second": {"r²SCAN": 3.9, "HSE06": 4.3, "DD-PBE0": 4.2, "HISS": 3.1, "HSE06, relaxed": 4.2}, "range_in_decades": 1.1, "H's_rate_over_D's": 1.8}}}]}], "note_on_the_runs": "A run of rough relaxations has up to four, with the time of all and the steps of the longest.", "run_times": ["rough r²SCAN relaxations of a search, in our DFT code, 9 runs (155 atoms): 468 to 1,269 s each on 4 vCPUs (AMD EPYC, Intel Xeon).", "rough r²SCAN bands, with their saddles and descents, in our DFT code, 21 runs (155 atoms): 617 to 8,091 s each on 4 vCPUs (AMD EPYC, Intel Xeon).", "r²SCAN saddle search and single point, in our DFT code, 3 runs (155 atoms): 672 to 1,117 s each on 8 vCPUs (Intel Xeon).", "single points in HSE06, DD-PBE0, HISS, with the search for lower states, in our DFT code, 6 runs (155 atoms): 690 to 2,622 s each on 16 vCPUs (AMD EPYC, Intel Xeon).", "HSE06 saddle search and single point, in our DFT code, 3 runs (155 atoms): 950 to 1,444 s each on 16 vCPUs (AMD EPYC, Intel Xeon).", "r²SCAN relaxation and single point, in our DFT code, 3 runs (155 atoms): 621 to 855 s each on 8 vCPUs (Intel Xeon).", "HSE06 relaxation and single point, in our DFT code, 3 runs (155 atoms): 502 to 2,188 s each on 16 vCPUs (AMD EPYC, Intel Xeon).", "the whole cell's rough r²SCAN force constants, by finite differences, in our DFT code, 4 runs (155 atoms): 2,741 to 9,311 s each on 16 vCPUs (AMD EPYC, Intel Xeon)."]}